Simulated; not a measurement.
{"material": "Cmcm TiSi₂(010) on I-42d CuAlTe₂(110)", "family": "metals on semiconductors and insulators", "design": {"substrate": "CuAlTe2", "film": "TiSi2 Cmcm", "fit": 1}, "method": "One abrupt interface between two stoichiometric slabs in vacuum, at 0 K, with the film strained to the substrate. Indices are on the axes of each space group's standard setting. Each crystal was relaxed beforehand in r²SCAN+rVV10 in VASP. The learned potential PET-MAD ranked its faces and endings, and with D3 chose the arrangement, and but for magnetic metals and some other magnets set the film's thinning and inner displacements and each slab's far face, which DFT holds as they are. r²SCAN+rVV10 in our DFT code (PAW, 480 eV, dipole correction) relaxed up to 6 Å on each side of the interface, and the same atoms of each slab alone, for up to three pairs of endings. The values are those of the pair with the highest work of separation less the cost of its two cuts, which is the potential's less what the bare slabs gain in DFT. Band edges are those of the unstrained bulk crystals in HSE06, plus any spin–orbit shift from r²SCAN in VASP, lined up by the atoms' potentials in each slab's middle, and followed to the interface along any field there.", "check_against_measurements": {"summary": "The barriers were compared with published measurements on 249 pairs, whatever face was measured and with a pair's two barriers related by its measured gap, and were 0.45 eV off for electrons and 0.53 for holes (root mean square), with the largest misses on wide gaps. Their differences between two substrates under one metal beat predicting none, though for electrons only narrowly without the gaps of over 5 eV, but those between two metals on one substrate didn't: they were 0.44 eV off against 0.38, though 70% of those measured at 0.2 eV or more had the right sign. The works were compared with those of 62 pairs, mostly from liquid drops on ceramics or glass and then raised by 28% (the median by which the solid metals' calculated surface energies exceed their liquids' measured surface tensions), and were 0.76 J/m² too high on average, most of all on nitrides, SiC and diamond, and their differences were worse than predicting none (1.04 against 0.54 J/m²). The dipole is unchecked. Where two metals' barriers were calculated to differ by 0.65 eV or more, the measured difference was typically a third of that, so a ranking of metals is the calculation's, and may not hold in real contacts. The 25 electron barriers that were calculated at 0.6 eV or less, with 1.5 eV or more for holes, were 0.5 eV too low on average. About a fifth of the library was added after this comparison: most of its magnets, ordered alloys and semimetals, every crystal of over 24 atoms, and those with Pr, Nd or a noble gas. Eleven electron barriers with those metals, seven of them Cr's, were then 0.77 eV off, or 0.43 without Cr on BN, which was 2.2 eV too low. Three more were stopped unfinished.", "properties": {"electron barrier": {"bar": "missed, with an error in a change of substrate of 0.63 eV, against a bar of 0.40 and 1.31 for predicting no change", "least_change_taken_as_resolved": "0.65 eV"}, "hole barrier": {"bar": "missed, with an error in a change of substrate of 0.80 eV, against a bar of 0.40 and 1.71 for predicting no change", "least_change_taken_as_resolved": "0.8 eV"}}, "failed": {"a barrier's change between two metals on one substrate": "an error of 0.44 eV, against a bar of 0.40 and 0.38 for predicting no change", "work of separation": "an error in a change of 1.04 J/m², against a bar of 0.45 and 0.54 for predicting no change"}}, "known_limit": "Against measurements of liquid metals on crystals with a gap, this method's works of separation did worse than predicting no change. They are those of ideal, clean faces, and can be many times the measured ones, above all on diamond, SiC and nitrides. Our DFT code often warns that a k-mesh, which is shifted off Γ, lacks the crystal's symmetry. For 107 bulk crystals with that warning, the HSE06 gaps were within 0.1 eV of VASP's. Its effect on the slabs is untested.", "warnings": ["Nothing tests how far the two crystals would react in time, or whether this interface could be grown. Other faces, endings or oxygen contents can give very different values."], "caution": "Some of these results are doubtful; see the notes after them.", "substrate": {"formula": "CuAlTe2", "space_group": "I-42d", "lattice_lengths_A": [6.017, 6.017, 11.96], "face": "(110)", "cells_in_the_ending": 1, "outer_planes_before_relaxing": "CuAlTe₂, CuAlTe₂ at 2.2 Å", "on_the_relaxed_bare_face": "each element's outermost atom lies at a depth of 0.0 Å for Te, 1.0 Å for Cu and 1.1 Å for Al", "hse06_gap_eV": 2.11, "r2scan_rvv10_gap_without_spin_orbit_coupling_eV": 1.69, "spin_orbit_coupling_included": true, "bare_ionisation_energy_eV": 5.32, "bare_electron_affinity_eV": 3.21}, "film": {"formula": "TiSi2", "space_group": "Cmcm", "lattice_lengths_A": [3.522, 13.501, 3.563], "face": "(010)", "cells_in_the_ending": 1, "outer_planes_before_relaxing": "Ti, Si at 0.6 Å, Si at 2.2 Å, Ti at 2.8 Å", "on_the_relaxed_bare_face": "each element's outermost atom lies at a depth of 0.0 Å for Ti and 0.2 Å for Si", "note": "The lattice lengths are the unstrained crystal's, and the bare levels the strained film's.", "bare_work_function_eV": 3.62}, "fit": "12 cells of TiSi₂(010) on 3 of CuAlTe₂(110), with [001] along [1-11], in 152.7 Å² and 252 atoms; the film is strained by +3.0% and −1.6% in the plane and −0.1% along its normal", "values": {"electron_barrier_eV": 1.35, "hole_barrier_eV": 0.76, "work_of_separation_J_per_m2": 1.41, "shortest_distance_across_A": 2.36, "interface_dipole_eV": -0.95}, "standard_errors": {}, "definitions": {"electron_barrier_eV": "The substrate's conduction edge less the Fermi level.", "hole_barrier_eV": "The Fermi level less the substrate's valence edge.", "work_of_separation_J_per_m2": "The energy to part the interface into two relaxed slabs, with the film still strained.", "shortest_distance_across_A": "The shortest distance between an atom of the substrate and one of the film.", "interface_dipole_eV": "How far joining raises the film's levels against the substrate's, from where a common vacuum level puts them."}, "search": ["the learned potential PET-MAD, with D3's dispersion, relaxed 30 placings of 3 pairs of endings, and has a work of separation of 1.50 J/m² for this one", "CuAlTe₂ ends, before relaxing and in one cell of its face, in CuAlTe₂, CuAlTe₂ at 2.2 Å", "TiSi₂ ends, before relaxing and in one cell of its face, in Ti, Si at 0.6 Å, Si at 2.2 Å, Ti at 2.8 Å"], "other_endings": ["in the same DFT with TiSi₂ ending in Si, Ti at 0.6 Å, Si₂ at 2.6 Å, which ranks 0.34 J/m² behind: electron barrier 1.38 eV, hole barrier 0.73 eV, dipole −0.36 eV and work of separation 0.93 J/m², with a bare work function of 4.23 eV for TiSi₂ and Si–Cu nearest across (its joined cell's furthest atom, of Cu, moved 1.27 Å; less sure, for a rearranged joined cell)", "in the same DFT with TiSi₂ ending in Si₂, Ti at 2.0 Å, Si at 2.6 Å, which ranks 0.50 J/m² behind: electron barrier 1.36 eV, hole barrier 0.75 eV, dipole +0.73 eV and work of separation 0.92 J/m², with a bare work function of 5.29 eV for TiSi₂ and Si–Cu nearest across (its joined cell's furthest atom, of Cu, moved 1.26 Å; less sure, for a rearranged joined cell)"], "bonding": "shortest distance across 2.36 Å (Si–Cu, the film's atom first); contacts within 1.17 times their covalent radii and 0.7 Å of both atoms' shortest: Si–Cu 2.0 per nm² at 2.36–2.74 Å, Ti–Cu 3.9 per nm² at 2.53–2.87 Å, Ti–Al 3.9 per nm² at 2.64–3.17 Å, Si–Al 0.7 per nm² at 2.65 Å, Ti–Te 7.9 per nm² at 2.70–3.21 Å", "structure": {"cell_A": [[7.339, 0.0, 0.0], [0.121, 20.801, 0.0], [0.0, 0.0, 44.8]], "symbols": "Te Cu Al Te Te Cu Al Te Te Cu Al Te Te Cu Al Te Te Cu Al Te Te Cu Al Te Te Cu Al Te Te Cu Al Te Te Cu Al Te Te Cu Al Te Te Cu Al Te Te Cu Al Te Te Cu Al Te Te Cu Al Te Te Cu Al Te Te Cu Al Te Te Cu Al Te Te Cu Al Te Te Cu Al Te Te Cu Al Te Te Cu Al Te Te Cu Al Te Te Cu Al Te Te Cu Al Te Te Cu Al Te Te Cu Al Te Te Cu Al Te Si Si Ti Si Si Ti Si Si Ti Si Si Ti Si Si Ti Si Si Ti Si Si Ti Si Si Ti Si Si Ti Si Si Ti Si Si Ti Si Si Ti Si Si Ti Si Si Ti Si Si Ti Si Si Ti Si Si Ti Si Si Ti Si Si Ti Si Si Ti Si Si Ti Si Si Ti Si Si Ti Si Si Ti Si Si Ti Si Si Ti Si Si Ti Si Si Ti Si Si Ti Si Si Ti Si Si Ti Si Si Ti Si Si Ti Si Si Ti Si Si Ti Si Si Ti Si Si Ti Si Si Ti Si Si Ti Si Si Ti Si Si Ti Si Si Ti Si Si Ti Si Si Ti Si Si Ti Si Si Ti Si Si Ti Si Si Ti", "substrate_atoms": 108, "positions_from_the_learned_potential_A": [[2.34, 6.09, 7.26], [4.53, 7.24, 7.95], [1.87, 3.65, 8.05], [7.25, 2.57, 6.91], [6.15, 6.0, 9.43], [6.5, 3.4, 9.21], [1.24, 7.01, 9.42], [3.84, 2.68, 9.44], [0.06, 2.6, 11.51], [2.49, 3.47, 11.49], [4.92, 6.9, 11.55], [2.44, 6.05, 11.58], [3.66, 2.57, 13.63], [1.26, 6.93, 13.67], [6.14, 3.47, 13.67], [6.17, 6.1, 13.7], [2.5, 6.1, 15.76], [4.93, 6.93, 15.79], [2.47, 3.47, 15.79], [7.33, 2.57, 15.83], [6.13, 6.04, 17.88], [6.14, 3.47, 17.92], [1.26, 6.93, 17.92], [3.71, 2.63, 17.96], [0.06, 2.58, 19.97], [2.42, 3.53, 19.96], [4.99, 6.94, 20.1], [2.51, 6.06, 20.09], [3.69, 2.64, 21.98], [1.51, 6.89, 22.33], [6.13, 3.47, 22.07], [6.36, 6.08, 22.24], [3.12, 6.1, 24.24], [7.27, 19.7, 24.52], [2.86, 2.82, 24.48], [0.17, 2.75, 24.18], [7.28, 13.02, 7.26], [2.12, 14.18, 7.95], [6.81, 10.58, 8.05], [4.84, 9.5, 6.91], [3.75, 12.93, 9.43], [4.09, 10.33, 9.21], [6.18, 13.94, 9.42], [1.43, 9.62, 9.44], [4.99, 9.53, 11.51], [0.09, 10.41, 11.49], [2.52, 13.83, 11.55], [7.38, 12.98, 11.58], [1.26, 9.5, 13.63], [6.2, 13.87, 13.67], [3.73, 10.4, 13.67], [3.77, 13.03, 13.7], [0.1, 13.03, 15.76], [2.53, 13.87, 15.79], [0.06, 10.4, 15.79], [4.93, 9.5, 15.83], [3.72, 12.97, 17.88], [3.73, 10.4, 17.92], [6.2, 13.87, 17.92], [1.3, 9.56, 17.96], [4.82, 9.57, 20.06], [7.25, 10.37, 19.96], [2.49, 13.91, 20.02], [7.36, 12.94, 20.06], [0.89, 9.4, 22.11], [6.05, 13.79, 22.09], [3.23, 10.49, 21.95], [3.57, 13.09, 22.28], [7.21, 12.99, 24.23], [5.72, 6.92, 24.68], [6.83, 9.36, 24.46], [4.2, 9.86, 24.25], [4.87, 19.95, 7.26], [6.93, 0.31, 7.95], [4.4, 17.52, 8.05], [2.44, 16.43, 6.91], [1.34, 19.87, 9.43], [1.69, 17.26, 9.21], [3.65, 0.07, 9.42], [6.37, 16.55, 9.44], [2.58, 16.47, 11.51], [5.02, 17.34, 11.49], [7.45, 20.77, 11.55], [4.97, 19.92, 11.58], [6.19, 16.44, 13.63], [3.79, 20.8, 13.67], [1.32, 17.33, 13.67], [1.36, 19.97, 13.7], [5.03, 19.97, 15.76], [0.12, 20.8, 15.79], [4.99, 17.33, 15.79], [2.52, 16.44, 15.83], [1.32, 19.9, 17.88], [1.32, 17.33, 17.92], [3.79, 20.8, 17.92], [6.23, 16.5, 17.96], [2.71, 16.52, 19.94], [5.14, 17.3, 20.13], [7.46, 20.75, 20.07], [4.98, 19.87, 20.09], [6.5, 16.34, 22.08], [3.54, 0.09, 22.02], [1.6, 17.27, 22.18], [1.3, 19.92, 22.29], [4.66, 20.5, 24.35], [2.39, 13.17, 24.73], [6.06, 17.38, 24.49], [3.36, 16.63, 24.17], [5.39, 1.0, 37.89], [7.23, 2.73, 37.86], [5.4, 2.73, 35.86], [7.22, 1.0, 35.33], [5.41, 4.46, 33.76], [7.23, 2.73, 33.13], [5.4, 2.73, 31.19], [7.22, 1.0, 31.14], [5.39, 0.99, 29.21], [7.2, 2.72, 28.52], [5.36, 2.77, 26.92], [7.27, 4.44, 26.48], [1.72, 1.0, 37.89], [3.56, 2.73, 37.86], [1.73, 2.73, 35.86], [3.55, 1.0, 35.33], [1.74, 4.46, 33.76], [3.56, 2.73, 33.13], [1.73, 2.73, 31.2], [3.55, 1.0, 31.14], [1.71, 1.01, 29.2], [3.57, 2.74, 28.58], [1.72, 2.73, 27.04], [3.55, 4.49, 26.52], [5.41, 4.46, 37.89], [7.25, 6.19, 37.86], [5.42, 6.2, 35.86], [7.24, 4.46, 35.33], [5.43, 7.93, 33.76], [7.25, 6.2, 33.13], [5.42, 6.2, 31.2], [7.24, 4.46, 31.14], [5.41, 4.47, 29.21], [7.25, 6.18, 28.59], [5.46, 6.18, 26.98], [7.29, 7.92, 26.6], [1.74, 4.46, 37.89], [3.58, 6.19, 37.86], [1.75, 6.2, 35.86], [3.57, 4.46, 35.33], [1.76, 7.93, 33.76], [3.58, 6.2, 33.13], [1.75, 6.2, 31.19], [3.57, 4.47, 31.14], [1.73, 4.45, 29.21], [3.59, 6.2, 28.51], [1.73, 6.19, 26.99], [3.63, 7.92, 26.37], [5.43, 7.93, 37.89], [7.27, 9.66, 37.86], [5.44, 9.66, 35.86], [7.26, 7.93, 35.33], [5.45, 11.4, 33.76], [7.27, 9.66, 33.13], [5.44, 9.66, 31.19], [7.27, 7.93, 31.14], [5.42, 7.93, 29.2], [7.33, 9.67, 28.58], [5.49, 9.66, 27.06], [7.31, 11.4, 26.5], [1.76, 7.93, 37.89], [3.6, 9.66, 37.86], [1.77, 9.66, 35.86], [3.59, 7.93, 35.33], [1.78, 11.4, 33.76], [3.6, 9.66, 33.13], [1.77, 9.67, 31.19], [3.59, 7.93, 31.14], [1.78, 7.93, 29.2], [3.59, 9.66, 28.51], [1.79, 9.66, 26.84], [3.67, 11.38, 26.52], [5.45, 11.4, 37.89], [7.29, 13.13, 37.86], [5.46, 13.13, 35.86], [7.28, 11.4, 35.33], [5.47, 14.86, 33.76], [7.29, 13.13, 33.13], [5.46, 13.14, 31.19], [7.29, 11.4, 31.13], [5.46, 11.4, 29.2], [7.29, 13.14, 28.49], [5.43, 13.15, 26.92], [7.3, 14.83, 26.42], [1.78, 11.4, 37.89], [3.62, 13.13, 37.86], [1.79, 13.13, 35.86], [3.61, 11.4, 35.33], [1.8, 14.86, 33.76], [3.62, 13.13, 33.13], [1.79, 13.13, 31.19], [3.62, 11.4, 31.13], [1.79, 11.41, 29.19], [3.65, 13.14, 28.56], [1.84, 13.14, 27.0], [3.62, 14.9, 26.46], [5.47, 14.87, 37.89], [7.31, 16.59, 37.86], [5.48, 16.6, 35.86], [7.3, 14.86, 35.33], [5.49, 18.33, 33.76], [7.31, 16.6, 33.13], [5.48, 16.6, 31.19], [7.3, 14.87, 31.14], [5.46, 14.87, 29.21], [7.31, 16.57, 28.58], [5.49, 16.57, 26.98], [7.29, 18.3, 26.62], [1.8, 14.87, 37.89], [3.64, 16.59, 37.86], [1.81, 16.6, 35.86], [3.63, 14.86, 35.33], [1.82, 18.33, 33.76], [3.64, 16.6, 33.13], [1.81, 16.6, 31.19], [3.63, 14.87, 31.14], [1.8, 14.85, 29.2], [3.63, 16.6, 28.5], [1.78, 16.6, 26.97], [3.7, 18.38, 26.38], [5.49, 18.33, 37.89], [7.33, 20.06, 37.86], [5.5, 20.06, 35.86], [7.32, 18.33, 35.33], [5.39, 1.0, 33.76], [7.33, 20.06, 33.13], [5.5, 20.07, 31.19], [7.32, 18.33, 31.13], [5.47, 18.33, 29.2], [7.4, 20.08, 28.53], [5.51, 20.07, 27.13], [7.14, 1.02, 26.43], [1.82, 18.33, 37.89], [3.66, 20.06, 37.86], [1.83, 20.06, 35.86], [3.65, 18.33, 35.33], [1.72, 1.0, 33.76], [3.66, 20.06, 33.13], [1.83, 20.07, 31.18], [3.65, 18.33, 31.13], [1.83, 18.33, 29.19], [3.59, 20.07, 28.47], [1.75, 20.07, 26.54], [3.56, 1.01, 26.52]], "relaxed_positions_A": [[2.34, 6.09, 7.26], [4.53, 7.24, 7.95], [1.87, 3.65, 8.05], [7.25, 2.57, 6.91], [6.15, 6.0, 9.43], [6.5, 3.4, 9.21], [1.24, 7.01, 9.42], [3.84, 2.68, 9.44], [0.06, 2.6, 11.51], [2.49, 3.47, 11.49], [4.92, 6.9, 11.55], [2.44, 6.05, 11.58], [3.66, 2.57, 13.63], [1.26, 6.93, 13.67], [6.14, 3.47, 13.67], [6.17, 6.1, 13.7], [2.5, 6.1, 15.76], [4.93, 6.93, 15.79], [2.47, 3.47, 15.79], [7.33, 2.57, 15.83], [6.13, 6.04, 17.88], [6.14, 3.47, 17.92], [1.26, 6.93, 17.92], [3.71, 2.63, 17.96], [0.04, 2.6, 19.97], [2.4, 3.54, 19.93], [5.01, 6.95, 20.11], [2.52, 6.07, 20.07], [3.63, 2.69, 21.97], [1.55, 6.94, 22.27], [6.1, 3.49, 22.07], [6.42, 6.1, 22.24], [3.15, 6.16, 24.21], [7.33, 19.68, 24.51], [2.79, 2.8, 24.49], [0.12, 2.78, 24.21], [7.28, 13.02, 7.26], [2.12, 14.18, 7.95], [6.81, 10.58, 8.05], [4.84, 9.5, 6.91], [3.75, 12.93, 9.43], [4.09, 10.33, 9.21], [6.18, 13.94, 9.42], [1.43, 9.62, 9.44], [4.99, 9.53, 11.51], [0.09, 10.41, 11.49], [2.52, 13.83, 11.55], [7.38, 12.98, 11.58], [1.26, 9.5, 13.63], [6.2, 13.87, 13.67], [3.73, 10.4, 13.67], [3.77, 13.03, 13.7], [0.1, 13.03, 15.76], [2.53, 13.87, 15.79], [0.06, 10.4, 15.79], [4.93, 9.5, 15.83], [3.72, 12.97, 17.88], [3.73, 10.4, 17.92], [6.2, 13.87, 17.92], [1.3, 9.56, 17.96], [4.82, 9.59, 20.05], [7.26, 10.38, 19.95], [2.5, 13.92, 20.02], [7.37, 12.94, 20.06], [0.88, 9.43, 22.12], [6.09, 13.81, 22.1], [3.22, 10.53, 21.94], [3.61, 13.13, 22.26], [7.26, 13.0, 24.23], [5.72, 6.92, 24.66], [6.73, 9.41, 24.45], [4.11, 9.93, 24.28], [4.87, 19.95, 7.26], [6.93, 0.31, 7.95], [4.4, 17.52, 8.05], [2.44, 16.43, 6.91], [1.34, 19.87, 9.43], [1.69, 17.26, 9.21], [3.65, 0.07, 9.42], [6.37, 16.55, 9.44], [2.58, 16.47, 11.51], [5.02, 17.34, 11.49], [7.45, 20.77, 11.55], [4.97, 19.92, 11.58], [6.19, 16.44, 13.63], [3.79, 20.8, 13.67], [1.32, 17.33, 13.67], [1.36, 19.97, 13.7], [5.03, 19.97, 15.76], [0.12, 20.8, 15.79], [4.99, 17.33, 15.79], [2.52, 16.44, 15.83], [1.32, 19.9, 17.88], [1.32, 17.33, 17.92], [3.79, 20.8, 17.92], [6.23, 16.5, 17.96], [2.71, 16.53, 19.94], [5.14, 17.32, 20.11], [7.49, 20.76, 20.08], [5.01, 19.88, 20.09], [6.5, 16.37, 22.06], [3.6, 0.15, 22.01], [1.61, 17.29, 22.19], [1.36, 19.93, 22.29], [4.73, 20.63, 24.37], [2.42, 13.19, 24.72], [6.04, 17.35, 24.49], [3.35, 16.58, 24.18], [5.38, 0.99, 37.94], [7.22, 2.72, 37.91], [5.39, 2.72, 35.91], [7.21, 0.98, 35.38], [5.4, 4.45, 33.81], [7.22, 2.72, 33.19], [5.39, 2.71, 31.23], [7.21, 0.98, 31.18], [5.37, 0.97, 29.23], [7.21, 2.71, 28.58], [5.35, 2.77, 27.02], [7.28, 4.44, 26.52], [1.71, 0.99, 37.94], [3.55, 2.72, 37.91], [1.72, 2.72, 35.91], [3.54, 0.98, 35.38], [1.73, 4.45, 33.81], [3.55, 2.72, 33.19], [1.72, 2.72, 31.24], [3.54, 0.98, 31.18], [1.71, 0.99, 29.23], [3.54, 2.74, 28.6], [1.71, 2.71, 27.04], [3.53, 4.47, 26.53], [5.4, 4.45, 37.94], [7.24, 6.18, 37.91], [5.41, 6.18, 35.91], [7.23, 4.45, 35.38], [5.42, 7.92, 33.81], [7.24, 6.19, 33.19], [5.41, 6.19, 31.25], [7.24, 4.45, 31.19], [5.4, 4.46, 29.23], [7.24, 6.18, 28.61], [5.46, 6.16, 26.96], [7.29, 7.93, 26.62], [1.73, 4.45, 37.94], [3.57, 6.18, 37.91], [1.74, 6.18, 35.91], [3.56, 4.45, 35.38], [1.75, 7.92, 33.81], [3.57, 6.19, 33.19], [1.74, 6.19, 31.24], [3.56, 4.46, 31.18], [1.72, 4.45, 29.24], [3.59, 6.19, 28.53], [1.73, 6.2, 27.01], [3.64, 7.93, 26.36], [5.42, 7.92, 37.94], [7.26, 9.65, 37.91], [5.43, 9.65, 35.91], [7.25, 7.92, 35.38], [5.44, 11.39, 33.81], [7.26, 9.65, 33.19], [5.43, 9.66, 31.24], [7.26, 7.92, 31.19], [5.41, 7.91, 29.23], [7.31, 9.66, 28.62], [5.49, 9.66, 27.09], [7.31, 11.39, 26.5], [1.75, 7.92, 37.94], [3.59, 9.65, 37.91], [1.76, 9.65, 35.91], [3.58, 7.92, 35.38], [1.77, 11.39, 33.81], [3.59, 9.65, 33.19], [1.77, 9.66, 31.24], [3.59, 7.92, 31.19], [1.77, 7.91, 29.23], [3.59, 9.65, 28.57], [1.78, 9.66, 26.97], [3.66, 11.39, 26.57], [5.44, 11.39, 37.94], [7.28, 13.12, 37.91], [5.45, 13.12, 35.91], [7.27, 11.39, 35.38], [5.46, 14.85, 33.81], [7.28, 13.12, 33.19], [5.45, 13.12, 31.24], [7.28, 11.39, 31.19], [5.45, 11.39, 29.24], [7.3, 13.12, 28.54], [5.45, 13.15, 27.0], [7.33, 14.84, 26.44], [1.77, 11.39, 37.94], [3.61, 13.12, 37.91], [1.78, 13.12, 35.91], [3.6, 11.39, 35.38], [1.79, 14.85, 33.81], [3.62, 13.12, 33.19], [1.79, 13.12, 31.25], [3.61, 11.38, 31.19], [1.78, 11.4, 29.25], [3.62, 13.14, 28.59], [1.84, 13.13, 27.0], [3.62, 14.87, 26.5], [5.46, 14.85, 37.94], [7.3, 16.58, 37.91], [5.47, 16.58, 35.91], [7.29, 14.85, 35.38], [5.48, 18.32, 33.81], [7.3, 16.59, 33.19], [5.47, 16.59, 31.24], [7.3, 14.85, 31.19], [5.46, 14.85, 29.24], [7.28, 16.56, 28.6], [5.49, 16.54, 26.95], [7.26, 18.29, 26.63], [1.79, 14.85, 37.94], [3.63, 16.58, 37.91], [1.8, 16.58, 35.91], [3.62, 14.85, 35.38], [1.81, 18.32, 33.81], [3.64, 16.59, 33.19], [1.8, 16.58, 31.23], [3.63, 14.86, 31.19], [1.79, 14.85, 29.23], [3.65, 16.6, 28.54], [1.78, 16.61, 27.03], [3.71, 18.35, 26.4], [5.48, 18.32, 37.94], [7.32, 20.05, 37.91], [5.49, 20.05, 35.91], [7.31, 18.32, 35.38], [5.38, 0.99, 33.81], [7.33, 20.05, 33.19], [5.49, 20.05, 31.24], [7.32, 18.32, 31.19], [5.47, 18.32, 29.25], [7.42, 20.06, 28.55], [5.5, 20.04, 27.16], [7.12, 0.99, 26.42], [1.81, 18.32, 37.94], [3.65, 20.05, 37.91], [1.82, 20.05, 35.91], [3.64, 18.32, 35.38], [1.71, 0.99, 33.81], [3.66, 20.05, 33.19], [1.82, 20.05, 31.24], [3.64, 18.32, 31.18], [1.82, 18.3, 29.24], [3.56, 20.04, 28.51], [1.74, 20.05, 26.59], [3.53, 1.0, 26.54]], "largest_force_eV_per_A": 0.026}, "notes_on_the_results": {"warnings": ["The joined cell has rearranged, moving an atom of Al in CuAlTe₂ by 1.2 Å, and another search could end elsewhere."]}, "run_times": ["structure search with the learned potential PET-MAD and D3 (252 atoms): 421 s on 16 vCPUs (Intel Xeon).", "r²SCAN+rVV10 potentials and edges of a bulk crystal in our DFT code (8 atoms): 8 s on 16 vCPUs (AMD EPYC).", "HSE06 band edges of a bulk crystal in our DFT code (8 atoms): 17 s on 16 vCPUs (AMD EPYC).", "r²SCAN+rVV10 relaxation of a slab in our DFT code, 7 runs (108 to 252 atoms): 124 to 1,660 s each on 16 vCPUs (AMD EPYC, Intel Xeon).", "r²SCAN+rVV10 single point of a slab in our DFT code, 3 runs (252 atoms): 451 to 537 s each on 60 vCPUs (AMD EPYC, Intel Xeon).", "r²SCAN+rVV10 single point of a slab in our DFT code, 4 runs (108 to 144 atoms): 102 to 157 s each on 16 vCPUs (AMD EPYC)."]}